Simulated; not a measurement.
{"reaction": "Si(CH3)3(N(CH3)2) + CH3CH2OH → Si(CH3)2(N(CH3)2)(OCH2CH3) + CH4", "what": "Protolysis in the gas: the CH3CH2O of CH3CH2OH takes the place of CH3 on Si, and that leaves with its H.", "about": "One reaction of two uncharged molecules in the gas. The first is a precursor for atomic layer or chemical vapour deposition, a fragment of one or the product of its earlier exchanges, and the other a co-reactant, etchant, by-product or radical that it may meet. Such reactions run where doses overlap, and are only analogues of those on a surface. The reaction was listed by rule, so the same pair may react faster in another way, and its molecules may never have been made. Each is taken as a monomer, though some, such as BH3 and many of Al's, dimerise. Formulas show which atoms are joined, and no multiple bonds.", "method": {"program": "PySCF 2.15.1, in Gaussian basis sets with density fitting. Elements beyond Kr have scalar-relativistic core potentials, and lighter ones no relativity.", "search": "The learned potential OrbMol-v2 searched each molecule's shapes, conformers and spins. It sought the path from random guesses with the bonds half made, and by drawing the free molecules together, and followed each saddle down on both sides. Isomers of one complex are taken to interconvert freely.", "structures": "The lowest few forms of each molecule and the lowest path's saddles were relaxed in ωB97X-D3(BJ), in def2-TZVP with def2-SVP on C and H. So were that path's intermediates, and the reactants' complex and the deepest one where the potential binds them by over 34 kJ/mol, in one whole spin. That functional also gave the harmonic vibrations (by finite differences), the dipoles, the Mayer bond orders and the Hirshfeld charges, whose free atoms are spherical, spin-restricted Hartree–Fock ones.", "energies": "Single points on those structures in def2-TZVPD, with no counterpoise correction. ωB97M-V is the main method, and each molecule has the spin that is lowest in it. Open shells are unrestricted, and so is a singlet saddle, pair's complex or molecule with a partly filled d shell, where ωB97X-D3(BJ) finds that lower. Those states were tested for stability only in that functional, from which the others start. The d⁰ molecules of Cr, Ru and Os were tested too, unless a doubt says otherwise, but are taken as open shells only where all four functionals prefer that by 8 kJ/mol or more, since exact exchange favours it. Other singlet molecules are restricted and untested. r²SCAN has no exact exchange, and usually puts barriers too low. Spin–orbit coupling is left out, but for the levels of free O, OH and halogen atoms, which are from separate first-order PBE0 runs in our DFT code.", "CCSD(T)": "On restricted Hartree–Fock orbitals with a frozen core, in def2-TZVPP, plus MP2's change on going to def2-QZVPP. It isn't extrapolated to a complete basis. Transition metals' outer s and p shells, and the d shells of Ga to Br and In to I, are correlated in these valence bases with no counterpoise correction, which overbinds their saddles and complexes (by up to 26 kJ/mol, or 39%, in a few tests in MP2).", "thermal_terms": "Ideal gases at 1 bar, of rigid rotors with unscaled harmonic vibrations, each in one conformer. The entropy of modes under about 100 cm⁻¹ is damped by Grimme's formula. All the methods share these terms.", "rates": "Transition-state theory from the free reactants over each saddle, with Eckart's tunnelling. That is in series with their meeting, as hard spheres 5 Å across, and with the products' parting, by detailed balance with such a meeting (or for a single product, with its falling apart at kT/h). They're forward rates, in the limit of high pressure, with any complex in a steady state. An error of 10 kJ/mol changes one eightfold at 300 °C. The shared entropies' error can be tenfold too, and isn't in the spread."}, "known_errors": ["Against measurements on small molecules, ωB97M-V missed three of our five marks. Its reaction enthalpies are off by 7 kJ/mol on average (8%) in 27 cases with no transition metal, which passed, and by 20 (24%) in 14 with one, which missed. Its 16 rates of abstraction are off threefold on average, which passed. Its 12 other rates are off twentyfold, and their changes between like cases by 106%, which missed. The worst are its only two of transition metals: Ti(NMe2)4 with NH3 is ten million times too slow, for no known reason, and Fe(CO)4 with H2, which changes spin, 20,000 times too fast. Its 20 activation energies are off by 7 kJ/mol (42%), which missed. In that order CCSD(T), which lacks that Ti case, is off by 6%, 16%, elevenfold, eightfold and 21%. Four more cases have no calculated rate. Nearly all the rates are of silanes and germanes, and none is of Mo, W, Ru, Rh or Ir, nor of an exchange between centres, a silylation, an addition to an oxo or a transfer of O.", "In 47 random cases with a rate, most of them small, a separate search from other random starts gave one over ten times higher in 1 (2%), by 300,000 times, and over ten times lower in 2.", "DFT refines only the potential's lowest saddle for a stage, unless that fails. "], "molecules": {"Si(CH3)3(N(CH3)2)": {"spin": "singlet", "reacting_bonds": ["Si–C 1.87 Å, order 1.13"], "charges_e": ["Si +0.41"], "dipole_D": 0.31, "symmetry_number": 1}, "CH3CH2OH": {"spin": "singlet", "reacting_bonds": ["H–O 0.96 Å, order 0.98"], "dipole_D": 1.66, "symmetry_number": 1}, "Si(CH3)2(N(CH3)2)(OCH2CH3)": {"spin": "singlet", "reacting_bonds": ["Si–O 1.66 Å, order 1.14"], "charges_e": ["Si +0.45"], "dipole_D": 1.28, "symmetry_number": 1}, "CH4": {"spin": "singlet", "reacting_bonds": ["H–C 1.10 Å, order 1.00"], "dipole_D": 0.0, "symmetry_number": 12}}, "reaction_enthalpy_at_298_K_kJ_mol": {"ωB97M-V": -121.5, "PW6B95-D3(BJ)": -122.7, "PBE0-D3(BJ)": -113.9, "r²SCAN-D4": -123.4, "CCSD(T)": -122.0, "range": "9.5 kJ/mol, 8% of their mean size", "signs": "agree"}, "of_which_zero_point_kJ_mol": -1.7, "reaction_entropy_at_298_K_J_mol_K": -28.4, "ωB97M-V_reaction_free_energy_at_1_bar_kJ_mol": {"100 °C": -110.2, "200 °C": -106.3, "300 °C": -102.1, "400 °C": -97.8}, "paths": [{"whole_spin": "singlet", "tries": 208, "path": "The lowest found. A lower one may exist.", "stages": [{"saddle_between": "the reactants' complex and the products' complex, by descents on the potential, whose saddle is like this one", "imaginary_mode_cm-1": "923i", "enthalpy_over_the_free_reactants_at_298_K_kJ_mol": {"ωB97M-V": 171.4, "PW6B95-D3(BJ)": 173.0, "PBE0-D3(BJ)": 169.2, "r²SCAN-D4": 160.9, "range": "12.1 kJ/mol, 7% of their mean size", "signs": "agree"}, "of_which_zero_point_kJ_mol": -2.0, "entropy_at_298_K_J_mol_K": -189.3, "parting": ["Si–C 2.30 Å, order 0.63", "H–O 1.10 Å, order 0.56"], "forming": ["Si–O 1.96 Å, order 0.55", "H–C 1.50 Å, order 0.36"], "charge_on_the_first_reactants_atoms_e": -0.08, "structure_Å": "C 0.00 0.00 0.00; H 0.01 -1.03 -0.37; H -0.99 0.43 -0.25; H 0.06 -0.05 1.11; N 1.08 0.78 -0.57; C 1.11 2.13 -0.04; H 1.91 2.71 -0.50; H 1.28 2.15 1.06; H 0.15 2.65 -0.23; Si 2.43 0.18 -1.51; C 1.65 -1.37 -2.22; H 2.20 -1.70 -3.12; H 0.60 -1.18 -2.52; H 1.65 -2.22 -1.52; C 2.83 1.50 -2.78; H 3.04 1.02 -3.75; H 1.99 2.19 -2.91; H 3.72 2.08 -2.50; C 4.41 -0.94 -1.86; H 4.24 -1.99 -1.59; H 4.35 -0.84 -2.95; H 5.47 -0.72 -1.62; C 4.53 0.56 2.18; H 4.46 1.65 2.31; H 4.38 0.08 3.16; H 5.54 0.32 1.82; C 3.48 0.08 1.19; H 2.46 0.31 1.54; H 3.54 -1.02 1.06; O 3.66 0.72 -0.08; H 4.22 0.05 -0.75"}], "lowest_complexes_found": [{"what": "the reactants' complex", "enthalpy_over_the_free_reactants_at_298_K_kJ_mol": {"ωB97M-V": -29.0, "PW6B95-D3(BJ)": -25.6, "PBE0-D3(BJ)": -30.7, "r²SCAN-D4": -30.6, "range": "5.1 kJ/mol, 18% of their mean size", "signs": "agree"}, "entropy_at_298_K_J_mol_K": -159.6, "parting": ["Si–C 1.87 Å, order 1.16", "H–O 0.98 Å, order 0.95"], "forming": ["Si–O 3.75 Å, order 0.00", "H–C 3.15 Å, order 0.00"], "charge_on_the_first_reactants_atoms_e": 0.08}]}], "rates": {"°C": [100, 200, 300, 400], "log10_rate_constant_cm3_per_molecule_and_s": {"ωB97M-V": [-40.1, -35.0, -31.6, -29.2], "PW6B95-D3(BJ)": [-40.3, -35.2, -31.8, -29.3], "PBE0-D3(BJ)": [-39.8, -34.7, -31.4, -29.0], "r²SCAN-D4": [-38.6, -33.8, -30.7, -28.4], "range": [1.7, 1.4, 1.1, 0.9]}, "ωB97M-V_log10_chance_per_collision": [-30.7, -25.6, -22.3, -19.9], "ωB97M-V_limited_at_300_°C_by": "a saddle", "ωB97M-V_tunnelling_factor_at_the_highest_saddle": [1.8, 1.4, 1.3, 1.2]}, "run_times": ["search over shapes, conformers and spins, with the learned potential OrbMol-v2, 3 runs (5 to 22 atoms): 9 to 74 s each on 4 vCPUs (AMD EPYC, Intel Xeon).", "ωB97X-D3(BJ) relaxations and vibrations, and single points in four functionals, in PySCF, 2 runs (22 to 26 atoms): 660 to 2,585 s each on 8 vCPUs (AMD EPYC).", "ωB97X-D3(BJ) relaxations and vibrations, and single points in four functionals, in PySCF, 2 runs (5 to 9 atoms): 15 to 112 s each on 4 vCPUs (AMD EPYC, Intel Xeon).", "search over shapes, conformers and spins, with the learned potential OrbMol-v2 (26 atoms): 107 s on 16 vCPUs (AMD EPYC).", "search for a reaction's path, with the learned potential OrbMol-v2, 2 runs (31 atoms): 1,174 to 1,722 s each on 16 vCPUs (AMD EPYC, Intel Xeon).", "ωB97X-D3(BJ) saddle search and vibrations, and single points in four functionals, in PySCF (31 atoms): 3,951 s on 16 vCPUs (AMD EPYC).", "ωB97X-D3(BJ) relaxation of a complex, its vibrations, and single points in four functionals, in PySCF (31 atoms): 2,763 s on 16 vCPUs (Intel Xeon).", "CCSD(T) in a triple-zeta basis, and MP2 in that and a quadruple-zeta one, in PySCF, 2 runs (22 to 26 atoms): 2,165 to 6,525 s each on 32 vCPUs (AMD EPYC).", "CCSD(T) in a triple-zeta basis, and MP2 in that and a quadruple-zeta one, in PySCF, 2 runs (5 to 9 atoms): 7 to 73 s each on 4 vCPUs (AMD EPYC, Intel Xeon)."]}